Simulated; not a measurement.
{"solid": "AlI3", "about": "A crystal that was tested as a rival to conductors in their atomic layer deposition. It may be unstable, or no solid at these temperatures. It was relaxed from a database's structure, with no shaking. No other forms were searched, so this needn't be the lowest or the usual one.", "method": "Plane-wave PAW DFT, with no Hubbard U or spin–orbit coupling. rev-vdW-DF2 made the structures, and the other functionals are single points on those. Each energy had a search for lower electronic states, and is extrapolated to no smearing. optB88-vdW is close kin to rev-vdW-DF2, so their agreement shows little, and RPBE has no dispersion, which leaves layered and molecular crystals strained or unbound. Every functional's thermal terms come from rev-vdW-DF2's harmonic phonons (by phonopy), at a fixed volume, with no electronic, magnetic or configurational entropy. Melting, sublimation and other changes of phase are ignored.", "lab_check": "This sort of solid hasn't been checked against measurements here.", "formation_in_eV_an_atom": {"from": "solid Al and I₂ as an ideal gas at 1 bar", "static_energy": {"rev-vdW-DF2": -0.954, "r²SCAN+rVV10": -1.038, "optB88-vdW": -1.042, "RPBE": -0.688}, "agreement_on_that": "The methods agree on the sign, and range over 0.35 eV an atom, or 38% of their mean.", "enthalpy_at_298_K": {"rev-vdW-DF2": -0.938, "r²SCAN+rVV10": -1.022, "optB88-vdW": -1.026, "RPBE": -0.672}, "free_energy_at_200_°C": {"rev-vdW-DF2": -0.672, "r²SCAN+rVV10": -0.756, "optB88-vdW": -0.761, "RPBE": -0.407}, "free_energy_at_300_°C": {"rev-vdW-DF2": -0.618, "r²SCAN+rVV10": -0.702, "optB88-vdW": -0.707, "RPBE": -0.353}, "free_energy_at_400_°C": {"rev-vdW-DF2": -0.565, "r²SCAN+rVV10": -0.649, "optB88-vdW": -0.654, "RPBE": -0.3}}, "in_rev-vdW-DF2": {"space_group": "P2_1/c (14)", "volume_in_Å³_an_atom": 41.84, "shortest_distances_in_Å": {"Al–I": 2.496}, "structure": {"cell": {"a_Å": 9.657, "b_Å": 6.089, "c_Å": 11.963, "alpha": 90.0, "beta": 107.887, "gamma": 90.0}, "fractional_positions": "Al 0.8049 0.4982 0.4517; Al 0.1951 0.9982 0.0483; Al 0.1951 0.5018 0.5483; Al 0.8049 0.0018 0.9517; I 0.6692 0.7474 0.2893; I 0.3308 0.2474 0.2107; I 0.3308 0.2526 0.7107; I 0.6692 0.7526 0.7893; I 0.6718 0.2472 0.5481; I 0.3282 0.7472 0.9519; I 0.3282 0.7528 0.4519; I 0.6718 0.2528 0.0481; I 0.9992 0.7299 0.6181; I 0.0008 0.2299 0.8819; I 0.0008 0.2701 0.3819; I 0.9992 0.7701 0.1181"}, "phonons": {"atoms_in_the_supercell": 32, "highest_in_cm⁻¹_with_no_LO–TO_splitting": 392, "zero_point_energy_in_eV_an_atom": 0.023, "entropy_at_298_K_in_J/K_a_mole_of_formula_units": 201.0}}, "Kohn–Sham_gap_in_eV_on_the_k-mesh,_which_can_miss_the_band_edges_or_a_crossing": {"rev-vdW-DF2": 2.97, "r²SCAN+rVV10": 3.42, "optB88-vdW": 2.98, "RPBE": 3.09}, "run_times": ["rev-vdW-DF2 relaxation of a crystal (16 atoms): 11 s on 16 vCPUs (AMD EPYC).", "rev-vdW-DF2 single point, with a search for lower electronic states (16 atoms): 13 s on 16 vCPUs (AMD EPYC).", "r²SCAN+rVV10 single point, with a search for lower electronic states (16 atoms): 19 s on 16 vCPUs (AMD EPYC).", "optB88-vdW single point, with a search for lower electronic states (16 atoms): 15 s on 16 vCPUs (AMD EPYC).", "RPBE single point, with a search for lower electronic states (16 atoms): 8 s on 16 vCPUs (AMD EPYC).", "rev-vdW-DF2 forces for phonopy's finite displacements, in the DFT code (32 atoms): 105 s on 16 vCPUs (AMD EPYC)."]}